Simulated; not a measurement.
{"material": "Fm-3m Co₂FeSi(110) on P-4m2 InGaP₂(100) [zincblende (110)]", "family": "metals on semiconductors and insulators", "design": {"substrate": "InGaP2", "film": "Co2FeSi", "fit": 1}, "method": "One abrupt interface between two stoichiometric slabs in vacuum, at 0 K, with the film strained to the substrate. Indices are on the axes of each space group's standard setting. Each crystal was relaxed beforehand in r²SCAN+rVV10 in VASP. The learned potential PET-MAD ranked its faces and endings, and with D3 chose the arrangement, and but for magnetic metals and some other magnets set the film's thinning and inner displacements and each slab's far face, which DFT holds as they are. r²SCAN+rVV10 in our DFT code (PAW, 480 eV, dipole correction) relaxed up to 6 Å on each side of the interface, and the same atoms of each slab alone, for up to three pairs of endings. The values are those of the pair with the highest work of separation less the cost of its two cuts, which is the potential's less what the bare slabs gain in DFT. Band edges are those of the unstrained bulk crystals in HSE06, plus any spin–orbit shift from r²SCAN in VASP, lined up by the atoms' potentials in each slab's middle, and followed to the interface along any field there.", "check_against_measurements": {"summary": "The barriers were compared with published measurements on 249 pairs, whatever face was measured and with a pair's two barriers related by its measured gap, and were 0.45 eV off for electrons and 0.53 for holes (root mean square), with the largest misses on wide gaps. Their differences between two substrates under one metal beat predicting none, though for electrons only narrowly without the gaps of over 5 eV, but those between two metals on one substrate didn't: they were 0.44 eV off against 0.38, though 70% of those measured at 0.2 eV or more had the right sign. The works were compared with those of 62 pairs, mostly from liquid drops on ceramics or glass and then raised by 28% (the median by which the solid metals' calculated surface energies exceed their liquids' measured surface tensions), and were 0.76 J/m² too high on average, most of all on nitrides, SiC and diamond, and their differences were worse than predicting none (1.04 against 0.54 J/m²). The dipole is unchecked. Where two metals' barriers were calculated to differ by 0.65 eV or more, the measured difference was typically a third of that, so a ranking of metals is the calculation's, and may not hold in real contacts. The 25 electron barriers that were calculated at 0.6 eV or less, with 1.5 eV or more for holes, were 0.5 eV too low on average. About a fifth of the library was added after this comparison: most of its magnets, ordered alloys and semimetals, every crystal of over 24 atoms, and those with Pr, Nd or a noble gas. Eleven electron barriers with those metals, seven of them Cr's, were then 0.77 eV off, or 0.43 without Cr on BN, which was 2.2 eV too low. Three more were stopped unfinished.", "properties": {"electron barrier": {"bar": "missed, with an error in a change of substrate of 0.63 eV, against a bar of 0.40 and 1.31 for predicting no change", "least_change_taken_as_resolved": "0.65 eV"}, "hole barrier": {"bar": "missed, with an error in a change of substrate of 0.80 eV, against a bar of 0.40 and 1.71 for predicting no change", "least_change_taken_as_resolved": "0.8 eV"}}, "failed": {"a barrier's change between two metals on one substrate": "an error of 0.44 eV, against a bar of 0.40 and 0.38 for predicting no change", "work of separation": "an error in a change of 1.04 J/m², against a bar of 0.45 and 0.54 for predicting no change"}}, "known_limit": "Against measurements of liquid metals on crystals with a gap, this method's works of separation did worse than predicting no change. They are those of ideal, clean faces, and can be many times the measured ones, above all on diamond, SiC and nitrides.", "warnings": ["r²SCAN often makes a magnetic metal's moments too large, as it may Co₂FeSi's.", "Under this face, InGaP₂'s ordered cell has planes with unlike shares of In and Ga, where a random alloy's are alike. So its bare levels and the values belong to this ordering and ending, and needn't be the alloy's.", "InGaP₂ is a small ordered cell, which stands for a crystal whose mixed atoms are usually disordered. Its gap and band edges may differ from a random one's by a few tenths of an eV.", "Nothing tests how far the two crystals would react in time, or whether this interface could be grown. Other faces, endings or oxygen contents can give very different values."], "substrate": {"formula": "InGaP2", "space_group": "P-4m2", "lattice_lengths_A": [3.985, 3.985, 5.709], "face": "(100)", "cells_in_the_ending": 1, "outer_planes_before_relaxing": "GaP, InP at 2.0 Å", "on_the_relaxed_bare_face": "each element's outermost atom lies at a depth of 0.0 Å for P, 0.7 Å for Ga and 2.1 Å for In", "hse06_gap_eV": 1.78, "r2scan_rvv10_gap_without_spin_orbit_coupling_eV": 1.39, "spin_orbit_coupling_included": true, "bare_ionisation_energy_eV": 5.76, "bare_electron_affinity_eV": 3.98}, "film": {"formula": "Co2FeSi", "space_group": "Fm-3m", "lattice_lengths_A": [5.587, 5.587, 5.587], "face": "(110)", "cells_in_the_ending": 1, "outer_planes_before_relaxing": "Co₂FeSi, Co₂FeSi at 2.0 Å", "on_the_relaxed_bare_face": "each element's outermost atom lies at a depth of 0.0 Å for Fe, 0.0 Å for Si and 0.1 Å for Co", "note": "The lattice lengths are the unstrained crystal's, and the bare levels the strained film's.", "bare_work_function_eV": 4.87}, "fit": "1 cell of Co₂FeSi(110) on 1 of InGaP₂(100), with [1-10] along [010], in 22.7 Å² and 48 atoms; the film is strained by +2.2% and +0.9% in the plane and −1.7% along its normal", "values": {"electron_barrier_eV": 0.28, "hole_barrier_eV": 1.5, "work_of_separation_J_per_m2": 2.27, "shortest_distance_across_A": 2.24, "interface_dipole_eV": 0.61}, "standard_errors": {}, "definitions": {"electron_barrier_eV": "The substrate's conduction edge less the Fermi level.", "hole_barrier_eV": "The Fermi level less the substrate's valence edge.", "work_of_separation_J_per_m2": "The energy to part the interface into two relaxed slabs, with the film still strained.", "shortest_distance_across_A": "The shortest distance between an atom of the substrate and one of the film.", "interface_dipole_eV": "How far joining raises the film's levels against the substrate's, from where a common vacuum level puts them."}, "search": ["the learned potential PET-MAD, with D3's dispersion, relaxed 32 placings of 2 pairs of endings, and has a work of separation of 2.43 J/m² for this one", "InGaP₂ ends, before relaxing and in one cell of its face, in GaP, InP at 2.0 Å", "Co₂FeSi ends, before relaxing and in one cell of its face, in Co₂FeSi, Co₂FeSi at 2.0 Å", "InGaP₂'s indices are on its ordered cell's axes, and its (100) is the (110) face of its parent zincblende", "the potential has no spin, and was given Ni in place of Co and Cr in place of Fe", "in the search, magnetic Co₂FeSi kept its bulk's structure throughout"], "other_endings": ["in the same DFT with InGaP₂ ending in InP, GaP at 2.0 Å, which ranks 0.09 J/m² behind: electron barrier 0.22 eV, hole barrier 1.56 eV, dipole +1.01 eV and work of separation 2.19 J/m², with a bare ionisation energy of 5.42 eV for InGaP₂ and Co–P nearest across (its joined cell's furthest atom, of P, moved 0.37 Å)"], "bonding": "shortest distance across 2.24 Å (Co–P, the film's atom first); contacts within 1.17 times their covalent radii and 0.7 Å of both atoms' shortest: Co–P 8.8 per nm² at 2.24–2.32 Å, Fe–Ga 4.4 per nm² at 2.50 Å, Fe–P 8.8 per nm² at 2.51–2.70 Å, Si–Ga 4.4 per nm² at 2.51 Å, Co–Ga 8.8 per nm² at 2.69–2.90 Å", "magnetism": ["bulk Co₂FeSi is ferromagnetic, with 1.5 µB on Co and 3.1 µB on Fe and 6.0 µB for each formula unit, which came lowest from 10 collinear starts in VASP's r²SCAN before it was relaxed, by 186 meV for each magnetic atom; longer and non-collinear orders weren't tried, and the real crystal's may differ", "in our DFT code's spheres, which differ from VASP's, its magnetic atoms nearest the interface have 1.4 to 1.5 µB on Co and 3.0 µB on Fe, against 1.5 µB on Co and 3.2 µB on Fe at the bare face; inside the slab they have 1.5 µB on Co and 3.1 µB on Fe", "with spins started as in the bulk, the joined cell has 35.5 µB, and its parts 34.9"], "moments_of_the_structures_atoms_bohr_magnetons": [0.0, 0.0, 0.0, 0.0, 0.0, 0.0, 0.0, 0.0, 0.0, 0.0, 0.0, 0.0, 0.0, 0.0, 0.0, 0.0, 0.0, 0.0, 0.0, 0.0, 0.0, 0.02, 0.01, 0.05, 1.6, 1.59, 3.14, -0.05, 1.49, 1.5, 3.04, -0.02, 1.49, 1.5, 3.08, -0.01, 1.53, 1.5, 3.09, -0.0, 1.5, 1.53, 3.06, -0.0, 1.39, 1.52, 3.01, 0.0], "structure": {"cell_A": [[3.985, 0.0, 0.0], [0.0, 5.709, 0.0], [0.0, 0.0, 48.0]], "symbols": "In P Ga P In P Ga P In P Ga P In P Ga P In P Ga P In P Ga P Co Co Fe Si Co Co Fe Si Co Co Fe Si Co Co Fe Si Co Co Fe Si Co Co Fe Si", "substrate_atoms": 24, "positions_from_the_learned_potential_A": [[3.98, 5.31, 7.73], [1.99, 3.95, 7.16], [1.99, 2.84, 9.27], [0.0, 1.53, 9.3], [0.0, 5.7, 11.33], [1.99, 4.13, 11.3], [1.99, 2.85, 13.3], [0.0, 1.55, 13.3], [0.0, 0.0, 15.29], [1.99, 4.16, 15.29], [1.99, 2.85, 17.29], [0.0, 1.55, 17.29], [0.0, 0.0, 19.28], [1.99, 4.16, 19.28], [1.99, 2.85, 21.27], [0.0, 1.55, 21.27], [0.0, 0.0, 23.26], [1.99, 4.16, 23.26], [2.0, 2.84, 25.2], [0.0, 1.54, 25.28], [3.98, 0.03, 27.31], [1.99, 4.18, 27.17], [2.04, 2.98, 29.12], [3.98, 1.45, 29.44], [1.72, 2.99, 40.84], [1.72, 0.14, 40.84], [3.71, 4.42, 40.84], [3.71, 1.56, 40.84], [3.71, 0.14, 38.9], [3.71, 2.99, 38.9], [1.72, 1.56, 38.9], [1.72, 4.42, 38.9], [1.72, 2.99, 36.96], [1.72, 0.14, 36.96], [3.71, 4.42, 36.96], [3.71, 1.56, 36.96], [3.71, 0.14, 35.01], [3.71, 2.99, 35.01], [1.72, 1.56, 35.01], [1.72, 4.42, 35.01], [1.72, 2.99, 33.07], [1.72, 0.14, 33.07], [3.71, 4.42, 33.07], [3.71, 1.56, 33.07], [3.71, 0.14, 31.13], [3.71, 2.99, 31.13], [1.72, 1.56, 31.13], [1.72, 4.42, 31.13]], "relaxed_positions_A": [[3.98, 5.31, 7.73], [1.99, 3.95, 7.16], [1.99, 2.84, 9.27], [0.0, 1.53, 9.3], [0.0, 5.7, 11.33], [1.99, 4.13, 11.3], [1.99, 2.85, 13.3], [0.0, 1.55, 13.3], [0.0, 0.0, 15.29], [1.99, 4.16, 15.29], [1.99, 2.85, 17.29], [0.0, 1.55, 17.29], [0.0, 0.0, 19.28], [1.99, 4.16, 19.28], [1.99, 2.85, 21.27], [0.0, 1.55, 21.27], [0.0, 0.0, 23.26], [1.99, 4.16, 23.26], [1.98, 2.85, 25.24], [-0.01, 1.54, 25.27], [3.96, 0.03, 27.31], [1.97, 4.17, 27.21], [1.99, 2.98, 29.21], [3.99, 1.38, 29.45], [1.85, 2.91, 40.94], [1.85, 0.06, 40.94], [3.84, 4.34, 40.94], [3.84, 1.49, 40.94], [3.84, 0.06, 39.0], [3.84, 2.91, 39.0], [1.85, 1.49, 39.0], [1.85, 4.34, 39.0], [1.85, 2.91, 37.05], [1.85, 0.06, 37.05], [3.84, 4.34, 37.05], [3.84, 1.49, 37.05], [3.84, 0.06, 35.1], [3.84, 2.91, 35.11], [1.85, 1.48, 35.11], [1.85, 4.33, 35.11], [1.85, 2.9, 33.13], [1.86, 0.07, 33.18], [3.85, 4.32, 33.14], [3.85, 1.51, 33.16], [3.86, 0.08, 31.27], [3.84, 2.93, 31.16], [1.87, 1.38, 31.12], [1.86, 4.4, 31.27]], "largest_force_eV_per_A": 0.078}, "run_times": ["structure search with the learned potential PET-MAD and D3 (48 atoms): 144 s on 16 vCPUs (AMD EPYC).", "r²SCAN+rVV10 potentials and edges of a bulk crystal in our DFT code (4 atoms): 5 s on 16 vCPUs (AMD EPYC).", "HSE06 band edges of a bulk crystal in our DFT code (4 atoms): 8 s on 16 vCPUs (AMD EPYC).", "r²SCAN+rVV10 relaxation of a slab in our DFT code, 5 runs (24 to 48 atoms): 19 to 1,030 s each on 16 vCPUs (AMD EPYC).", "r²SCAN+rVV10 single point of a slab in our DFT code, 5 runs (24 to 48 atoms): 18 to 564 s each on 16 vCPUs (AMD EPYC)."]}